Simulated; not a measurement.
{"series": "The slip by 1/6[1 1 -2] on (1 1 1), in the glide set in diamond-cubic Ge, by biaxial strain", "what_changes": "the biaxial strain", "about": "These values are gathered from the members' own records, and the series may have further members that aren't given here. A pair of members is compared in the methods that have both. The methods disagree on it if two put it in opposite orders, each by more than any stated margin, and it's otherwise too close to tell if one is within that margin. Signs are counted likewise. A percentage is null where the mean size is within the margin. Agreement between methods doesn't show that they're right.", "quantities": [{"quantity": "the highest energy on the straight path, in mJ/m²", "methods_and_checks": [{"for": ["−2% of biaxial strain", "+2% of biaxial strain"], "about": "r²SCAN relaxed a member in the DFT code, with plane waves and PAW, and any other functional is a single point on that structure, scaled to its own volume but for HSE06 and TASK. The strain lies in the fault's plane, and the crystal is free along the normal. The energy of slip hasn't been checked against measurements. The effect of strain or of carriers hasn't been checked against measurements."}, {"for": ["none"], "about": "r²SCAN relaxed a member in the DFT code, with plane waves and PAW, and any other functional is a single point on that structure, scaled to its own volume but for HSE06 and TASK. The energy of slip hasn't been checked against measurements."}], "members": [{"member": "−2% of biaxial strain", "r2SCAN": 1750.0, "HSE06": 1815.0, "PBEsol": 1550.0, "LDA": 1612.0}, {"member": "none", "r2SCAN": 1664.0, "HSE06": 1736.0, "PBEsol": 1484.0, "LDA": 1545.0}, {"member": "+2% of biaxial strain", "note": "In HSE06 the DFT code warned of gap_may_close. That is a numerical caution on a cell with little or no gap, and not a finding.", "r2SCAN": 1537.0, "HSE06": 1617.0, "PBEsol": 1379.0, "LDA": 1436.0}], "agreement": {"margin": 5.0, "all methods": {"on_each_member's_sign": {"agree": 3, "disagree": 0}, "on_each_pair's_order": {"agree": 3, "disagree": 0}}, "HSE06 against r2SCAN": {"on_each_member's_sign": {"agree": 3, "disagree": 0}, "on_each_pair's_order": {"agree": 3, "disagree": 0}, "mean_difference": 72.3, "mean_absolute_difference_as_percent_of_the_mean_size": 4.4, "mean_absolute_difference_in_changes_between_members_as_percent_of_their_mean_size": 7.0}, "PBEsol against r2SCAN": {"on_each_member's_sign": {"agree": 3, "disagree": 0}, "on_each_pair's_order": {"agree": 3, "disagree": 0}, "mean_difference": -179.0, "mean_absolute_difference_as_percent_of_the_mean_size": 10.9, "mean_absolute_difference_in_changes_between_members_as_percent_of_their_mean_size": 19.7}, "LDA against r2SCAN": {"on_each_member's_sign": {"agree": 3, "disagree": 0}, "on_each_pair's_order": {"agree": 3, "disagree": 0}, "mean_difference": -119.0, "mean_absolute_difference_as_percent_of_the_mean_size": 7.2, "mean_absolute_difference_in_changes_between_members_as_percent_of_their_mean_size": 17.4}}}]}